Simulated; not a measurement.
{"series": "Solutes and the host's own atoms diffusing along the coincidence interface of Ir(111) with hcp Co(0001)", "what_changes": "the moving element", "about": "These values are gathered from the members' own records, and the series may have further members that aren't given here. A pair of members is compared in the methods that have both. The methods disagree on it if two put it in opposite orders, each by more than any stated margin, and it's otherwise too close to tell if one is within that margin. Signs are counted likewise. A percentage is null where the mean size is within the margin. Agreement between methods doesn't show that they're right.", "quantities": [{"quantity": "activation energy in the easiest direction, in eV", "methods_and_checks": ["Each activation energy counts from the lowest state in its own cell, so an interface that binds the mover can have a higher one than the crystal and still carry more. H, B, C, N and O were made to travel only as interstitials. Guests weren't tried inside the liner or cap. This sort missed its lab check, of activation energies along wires' interfaces. Differences between liners or caps were off by 0.39 eV, or 128% of their measured size. Real liners and caps are often amorphous, and ours are crystals."]}, {"quantity": "activation energy in the easiest direction less the perfect crystal's, in eV", "methods_and_checks": ["Each activation energy counts from the lowest state in its own cell, so an interface that binds the mover can have a higher one than the crystal and still carry more. H, B, C, N and O were made to travel only as interstitials. Guests weren't tried inside the liner or cap. This sort missed its lab check, of activation energies along wires' interfaces. Differences between liners or caps were off by 0.39 eV, or 128% of their measured size. Real liners and caps are often amorphous, and ours are crystals."]}]}